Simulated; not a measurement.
{"material": "R3m GeTe(11-20) on I-42d CuInTe₂(001)", "family": "junctions of semiconductors and insulators", "design": {"substrate": "CuInTe2", "film": "GeTe", "fit": 1}, "method": "One abrupt interface between two stoichiometric slabs in vacuum, at 0 K, with the film strained to the substrate. Indices are on the axes of each space group's standard setting. Each crystal was relaxed beforehand in r²SCAN+rVV10 in VASP. The learned potential PET-MAD ranked its faces and endings, and with D3 chose the arrangement, and but for magnetic metals and some other magnets set the film's thinning and inner displacements and each slab's far face, which DFT holds as they are. r²SCAN+rVV10 in our DFT code (PAW, 480 eV, dipole correction) relaxed up to 6 Å on each side of the interface, and the same atoms of each slab alone, for up to three pairs of endings. The values are those of the pair with the highest work of separation less the cost of its two cuts, which is the potential's less what the bare slabs gain in DFT. Band edges are those of the unstrained bulk crystals in HSE06, plus any spin–orbit shift, lined up by the atoms' potentials in each slab's middle, and followed to the interface along any field there. The spin–orbit shifts of GeTe are HSE06's own, on that build. They're how far the whole zone's edges move, against the mean potential, when the coupling is turned on. The spin–orbit shifts of CuInTe₂ are from r²SCAN in VASP.", "check_against_measurements": {"summary": "The valence offsets were compared with published measurements on 103 pairs, whatever face was measured, and the conduction offsets on 40, many of them derived from measured gaps. They were 0.91 and 0.93 eV off (root mean square). Half of the valence offsets were within 0.38 eV, but 19 missed by over 1 eV, and the worst by 3.9 eV. Sorted afterwards, those with a face that is said to be made neutral by a partly filled plane, or with a warning of a field, did no better than predicting no change, and those with a gap of over 6 eV were about 1.2 eV off. The work and the dipole are unchecked. About a fifth of the library was added after this comparison: most of its magnets, ordered alloys and semimetals, every crystal of over 24 atoms, and those with Pr, Nd or a noble gas.", "properties": {"valence offset": {"bar": "missed, with a mean error in a change of 0.92 eV, against a bar of 0.35 and 1.76 for predicting no change", "least_change_taken_as_resolved": "0.95 eV"}, "conduction offset": {"bar": "missed, with a mean error in a change of 0.70 eV, against a bar of 0.35 and 1.42 for predicting no change", "least_change_taken_as_resolved": "0.95 eV"}}}, "known_limit": "Our DFT code often warns that a k-mesh, which is shifted off Γ, lacks the crystal's symmetry. For 107 bulk crystals with that warning, the HSE06 gaps were within 0.1 eV of VASP's. Its effect on the slabs is untested.", "warnings": ["Nothing tests how far the two crystals would react in time, or whether this interface could be grown. Other faces, endings or oxygen contents can give very different values."], "caution": "Some of these results are doubtful; see the notes after them.", "substrate": {"formula": "CuInTe2", "space_group": "I-42d", "lattice_lengths_A": [6.209, 6.209, 12.407], "face": "(001)", "cells_in_the_ending": 1, "outer_planes_before_relaxing": "Te, CuIn at 1.6 Å (the cut goes through a plane of Te₂, and leaves it partly filled, with Te)", "on_the_relaxed_bare_face": "each element's outermost atom lies at a depth of 0.0 Å for Te, 2.0 Å for Cu and 2.1 Å for In", "hse06_gap_eV": 0.83, "r2scan_rvv10_gap_without_spin_orbit_coupling_eV": 0.46, "spin_orbit_coupling_included": true, "bare_ionisation_energy_eV": null, "bare_electron_affinity_eV": null}, "film": {"formula": "GeTe", "space_group": "R3m", "lattice_lengths_A": [4.177, 4.177, 10.751], "face": "(11-20)", "cells_in_the_ending": 1, "outer_planes_before_relaxing": "GeTe, GeTe at 2.1 Å", "on_the_relaxed_bare_face": "each element's outermost atom lies at a depth of 0.0 Å for Te and 0.2 Å for Ge", "note": "The lattice lengths are the unstrained crystal's, and the bare levels the strained film's.", "hse06_gap_eV": 0.6, "r2scan_rvv10_gap_without_spin_orbit_coupling_eV": 0.55, "spin_orbit_coupling_included": true, "bare_ionisation_energy_eV": 4.7, "bare_electron_affinity_eV": 4.1}, "fit": "3 cells of GeTe(11-20) on 2 of CuInTe₂(001), with [2-201] along [100], in 77.1 Å² and 130 atoms; the film is strained by +4.1% and −4.8% in the plane and +1.2% along its normal", "values": {"valence_offset_eV": null, "conduction_offset_eV": null, "work_of_separation_J_per_m2": null, "shortest_distance_across_A": 2.7, "interface_dipole_eV": null, "alignment": null}, "standard_errors": {}, "definitions": {"valence_offset_eV": "The film's valence edge less the substrate's.", "conduction_offset_eV": "The film's conduction edge less the substrate's.", "work_of_separation_J_per_m2": "The energy to part the interface into two relaxed slabs, with the film still strained.", "shortest_distance_across_A": "The shortest distance between an atom of the substrate and one of the film.", "interface_dipole_eV": "How far joining raises the film's levels against the substrate's, from where a common vacuum level puts them."}, "search": ["CuInTe₂ ends, before relaxing and in one cell of its face, in Te, CuIn at 1.6 Å (the cut goes through a plane of Te₂, and leaves it partly filled, with Te)", "GeTe ends, before relaxing and in one cell of its face, in GeTe, GeTe at 2.1 Å"], "other_endings": [], "bonding": "shortest distance across 2.70 Å (Ge–Te, the film's atom first); contacts within 1.17 times their covalent radii and 0.7 Å of both atoms' shortest: Ge–Te 3.9 per nm² at 2.70–2.92 Å, Te–In 1.3 per nm² at 2.91 Å", "structure": {"cell_A": [[6.209, 0.0, 0.0], [0.0, 12.418, 0.0], [0.0, 0.0, 61.44]], "symbols": "Te Cu In Te Te Cu In Te Te Cu In Te Te Cu In Te Te Cu In Te Te Cu In Te Te Cu In Te Te Cu In Te Te Cu In Te Te Cu In Te Te Cu In Te Te Cu In Te Te Cu In Te Te Cu In Te Te Cu In Te Te Cu In Te Ge Te Ge Te Ge Te Ge Te Ge Te Ge Te Ge Te Ge Te Ge Te Ge Te Ge Te Ge Te Ge Te Ge Te Ge Te Ge Te Ge Te Ge Te Ge Te Ge Te Ge Te Ge Te Ge Te Ge Te Ge Te Ge Te Ge Te Ge Te Ge Te Ge Te Ge Te Ge Te Ge Te", "substrate_atoms": 64, "positions_from_the_learned_potential_A": [[1.67, 4.45, 6.63], [0.49, 3.67, 8.66], [2.63, 5.71, 8.75], [4.74, 4.44, 10.12], [1.56, 1.75, 10.07], [3.12, 3.09, 11.64], [0.0, 6.25, 11.69], [4.44, 1.55, 13.22], [1.76, 4.66, 13.22], [3.1, 6.21, 14.77], [6.21, 3.1, 14.77], [1.55, 1.34, 16.32], [4.66, 4.87, 16.32], [6.21, 6.21, 17.87], [3.1, 3.1, 17.87], [1.34, 4.66, 19.42], [4.87, 1.55, 19.42], [6.21, 3.1, 20.97], [3.1, 6.21, 20.97], [4.66, 4.44, 22.52], [1.55, 1.76, 22.52], [3.1, 3.1, 24.07], [6.21, 6.21, 24.07], [4.44, 1.55, 25.62], [1.76, 4.66, 25.62], [3.15, 6.16, 27.25], [6.14, 3.2, 27.25], [1.6, 1.35, 28.64], [4.52, 4.79, 29.01], [0.4, 11.88, 29.87], [3.17, 2.67, 30.55], [5.13, 0.85, 31.5], [1.67, 10.66, 6.63], [0.49, 9.88, 8.66], [2.63, 11.92, 8.75], [4.74, 10.65, 10.12], [1.56, 7.95, 10.07], [3.12, 9.3, 11.64], [0.0, 0.04, 11.69], [4.44, 7.76, 13.22], [1.76, 10.87, 13.22], [3.1, 12.42, 14.77], [6.21, 9.31, 14.77], [1.55, 7.55, 16.32], [4.66, 11.08, 16.32], [6.21, 12.42, 17.87], [3.1, 9.31, 17.87], [1.34, 10.87, 19.42], [4.87, 7.76, 19.42], [6.21, 9.31, 20.97], [3.1, 12.42, 20.97], [4.66, 10.65, 22.52], [1.55, 7.97, 22.52], [3.1, 9.31, 24.07], [6.21, 12.42, 24.07], [4.44, 7.76, 25.62], [1.76, 10.87, 25.62], [3.12, 0.01, 27.1], [0.04, 9.23, 27.15], [1.58, 7.57, 28.75], [4.64, 10.99, 28.53], [5.6, 6.95, 29.87], [2.25, 10.08, 30.21], [4.7, 8.83, 31.38], [4.94, 7.03, 54.59], [2.18, 7.03, 54.81], [1.95, 5.0, 52.91], [5.25, 4.94, 52.75], [4.87, 7.11, 50.32], [2.15, 7.07, 50.39], [1.87, 5.14, 48.34], [5.26, 4.97, 48.34], [4.98, 7.21, 46.22], [2.16, 7.04, 46.23], [1.87, 5.14, 44.11], [5.26, 4.97, 44.12], [4.98, 7.21, 42.0], [2.16, 7.04, 42.0], [1.87, 5.14, 39.89], [5.26, 4.97, 39.89], [4.86, 7.09, 37.64], [2.07, 7.03, 37.78], [1.76, 5.18, 35.52], [5.16, 4.97, 35.76], [4.54, 7.15, 33.48], [1.79, 7.06, 33.49], [4.94, 11.16, 54.59], [2.18, 11.17, 54.81], [1.95, 9.13, 52.91], [5.25, 9.08, 52.75], [4.87, 11.25, 50.32], [2.15, 11.21, 50.39], [1.87, 9.28, 48.34], [5.26, 9.11, 48.34], [4.98, 11.35, 46.22], [2.16, 11.18, 46.23], [1.87, 9.28, 44.11], [5.26, 9.11, 44.12], [4.98, 11.35, 42.0], [2.16, 11.18, 42.0], [1.87, 9.28, 39.89], [5.26, 9.11, 39.89], [4.84, 11.23, 37.86], [2.11, 11.28, 37.8], [1.67, 9.13, 35.34], [5.01, 9.02, 35.54], [4.65, 11.24, 33.38], [1.88, 11.2, 33.46], [4.94, 2.89, 54.59], [2.18, 2.89, 54.81], [1.95, 0.86, 52.91], [5.25, 0.8, 52.75], [4.87, 2.97, 50.32], [2.15, 2.93, 50.39], [1.87, 1.0, 48.34], [5.26, 0.83, 48.34], [4.98, 3.07, 46.22], [2.16, 2.9, 46.23], [1.87, 1.0, 44.11], [5.26, 0.83, 44.12], [4.98, 3.07, 42.0], [2.16, 2.9, 42.0], [1.87, 1.0, 39.89], [5.26, 0.83, 39.89], [4.93, 3.04, 37.75], [2.15, 2.93, 37.86], [1.81, 0.81, 35.39], [5.19, 0.86, 35.53], [5.04, 2.84, 33.6], [2.27, 3.02, 33.29]], "relaxed_positions_A": [[1.67, 4.45, 6.63], [0.49, 3.67, 8.66], [2.63, 5.71, 8.75], [4.74, 4.44, 10.12], [1.56, 1.75, 10.07], [3.12, 3.09, 11.64], [0.0, 6.25, 11.69], [4.44, 1.55, 13.22], [1.76, 4.66, 13.22], [3.1, 6.21, 14.77], [6.21, 3.1, 14.77], [1.55, 1.34, 16.32], [4.66, 4.87, 16.32], [6.21, 6.21, 17.87], [3.1, 3.1, 17.87], [1.34, 4.66, 19.42], [4.87, 1.55, 19.42], [6.21, 3.1, 20.97], [3.1, 6.21, 20.97], [4.66, 4.44, 22.52], [1.55, 1.76, 22.52], [3.1, 3.1, 24.07], [6.21, 6.21, 24.07], [4.44, 1.55, 25.62], [1.76, 4.66, 25.62], [3.14, 6.16, 27.24], [6.14, 3.19, 27.26], [1.63, 1.34, 28.63], [4.52, 4.81, 29.01], [0.35, 11.94, 29.83], [3.17, 2.68, 30.58], [5.14, 0.85, 31.51], [1.67, 10.66, 6.63], [0.49, 9.88, 8.66], [2.63, 11.92, 8.75], [4.74, 10.65, 10.12], [1.56, 7.95, 10.07], [3.12, 9.3, 11.64], [0.0, 0.04, 11.69], [4.44, 7.76, 13.22], [1.76, 10.87, 13.22], [3.1, 12.42, 14.77], [6.21, 9.31, 14.77], [1.55, 7.55, 16.32], [4.66, 11.08, 16.32], [6.21, 12.42, 17.87], [3.1, 9.31, 17.87], [1.34, 10.87, 19.42], [4.87, 7.76, 19.42], [6.21, 9.31, 20.97], [3.1, 12.42, 20.97], [4.66, 10.65, 22.52], [1.55, 7.97, 22.52], [3.1, 9.31, 24.07], [6.21, 12.42, 24.07], [4.44, 7.76, 25.62], [1.76, 10.87, 25.62], [3.14, 0.01, 27.09], [0.06, 9.21, 27.16], [1.6, 7.58, 28.79], [4.62, 10.96, 28.53], [5.61, 6.94, 29.85], [2.26, 10.11, 30.27], [4.75, 8.78, 31.4], [4.88, 7.06, 54.52], [2.13, 7.06, 54.74], [1.89, 5.03, 52.84], [5.19, 4.97, 52.68], [4.81, 7.14, 50.25], [2.09, 7.1, 50.32], [1.82, 5.17, 48.27], [5.2, 5.0, 48.27], [4.92, 7.24, 46.15], [2.1, 7.07, 46.16], [1.82, 5.17, 44.04], [5.2, 5.0, 44.05], [4.92, 7.24, 41.93], [2.1, 7.07, 41.93], [1.82, 5.17, 39.81], [5.2, 5.0, 39.82], [4.83, 7.14, 37.65], [2.05, 7.08, 37.7], [1.75, 5.18, 35.54], [5.17, 4.96, 35.7], [4.56, 7.16, 33.54], [1.84, 7.06, 33.5], [4.88, 11.19, 54.52], [2.13, 11.2, 54.74], [1.89, 9.17, 52.84], [5.19, 9.11, 52.68], [4.81, 11.28, 50.25], [2.09, 11.24, 50.32], [1.82, 9.31, 48.27], [5.2, 9.14, 48.27], [4.92, 11.38, 46.15], [2.1, 11.21, 46.16], [1.82, 9.31, 44.04], [5.2, 9.14, 44.05], [4.92, 11.38, 41.93], [2.1, 11.21, 41.93], [1.82, 9.31, 39.81], [5.2, 9.14, 39.82], [4.82, 11.26, 37.83], [2.09, 11.27, 37.71], [1.66, 9.15, 35.35], [5.03, 9.08, 35.53], [4.67, 11.28, 33.41], [1.92, 11.19, 33.43], [4.88, 2.92, 54.52], [2.13, 2.92, 54.74], [1.89, 0.89, 52.84], [5.19, 0.83, 52.68], [4.81, 3.0, 50.25], [2.09, 2.96, 50.32], [1.82, 1.03, 48.27], [5.2, 0.86, 48.27], [4.92, 3.1, 46.15], [2.1, 2.93, 46.16], [1.82, 1.03, 44.04], [5.2, 0.86, 44.05], [4.92, 3.1, 41.93], [2.1, 2.93, 41.93], [1.82, 1.03, 39.81], [5.2, 0.86, 39.82], [4.89, 3.05, 37.74], [2.13, 2.93, 37.75], [1.79, 0.83, 35.38], [5.18, 0.82, 35.53], [5.03, 2.85, 33.63], [2.27, 3.02, 33.33]], "largest_force_eV_per_A": 0.023}, "notes_on_the_results": {"warnings": ["CuInTe₂'s bare levels, and so the dipole, are those of its partly filled plane, and may be far from a real surface's. So may the line-up, where the crystals hardly bond.", "The comparison with measurements had no search of the whole zone, and took every spin–orbit shift from r²SCAN, so it doesn't test how the edges of GeTe are found here."], "why_null": "Values of bare_ionisation_energy_eV, bare_electron_affinity_eV, valence_offset_eV, conduction_offset_eV, work_of_separation_J_per_m2, interface_dipole_eV and alignment that aren't known to be sound are left out."}, "run_times": ["structure search with the learned potential PET-MAD and D3 (130 atoms): 207 s on 16 vCPUs (AMD EPYC).", "r²SCAN+rVV10 potentials and edges of a bulk crystal in our DFT code, 2 runs (2 to 8 atoms): 7 to 11 s each on 16 vCPUs (AMD EPYC).", "HSE06 band edges of a bulk crystal in our DFT code, 2 runs (2 to 8 atoms): 11 to 14 s each on 16 vCPUs (AMD EPYC).", "r²SCAN+rVV10 relaxation of a slab in our DFT code, 3 runs (64 to 130 atoms): 122 to 648 s each on 16 vCPUs (AMD EPYC).", "r²SCAN+rVV10 single point of a slab in our DFT code, 3 runs (64 to 130 atoms): 44 to 217 s each on 16 vCPUs (AMD EPYC, Intel Xeon).", "HSE06 band edges of CuInTe₂, at listed points and over the zone, in our DFT code (8 atoms): 18 s on 16 vCPUs (AMD EPYC).", "HSE06 band edges of GeTe, at listed points and over the zone, in our DFT code (2 atoms): 11 s on 16 vCPUs (AMD EPYC).", "HSE06 band edges of GeTe over the zone, without and with spin–orbit coupling, each started from r²SCAN, in our DFT code (2 atoms): 110 s on 16 vCPUs (Intel Xeon)."]}